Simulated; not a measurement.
{"formula": "RaPtTeO6", "space_group": "P312", "property": "Bader charges", "method": {"name": "r²SCAN, with Bader's analysis of the density", "program": "our DFT code", "known_error": "In our tests on over 100 crystals, our DFT code's and VASP's mean charges of an element differed by 0.01 e in the median, and by about 0.3 e at most, in perchlorates, where our DFT code's match a calculation with all the electrons."}, "notes": ["A Bader charge is not an oxidation state: in a salt it's usually smaller, and in an alloy it also counts how the atoms share the space.", "Our own script averages the atoms' charges, and gives any maximum of the density on a bond between two like atoms of a non-metal or metalloid to those atoms.", "The values leave out spin–orbit coupling.", "The remaining notes are on the crystal's structure and ground state.", "Nearly all the compounds of Ra from which the hull is built are copies of like elements' compounds, so a missing competing phase is likelier than usual.", "In our tests on compounds of Rh, Ir, Pd, Pt or Au with oxygen or a halogen, the gap in r²SCAN was typically 30 to 50% narrower than HSE06's, which may itself be too wide.", "With spin–orbit coupling a gap in r²SCAN is usually too narrow, so it needn't be nearer the real one than the gap without."], "structure": {"cell": {"a": 5.268, "c": 6.022}, "sites": [["Ra", "1a", 0, 0, 0], ["Pt", "1d", "1/3", "2/3", 0.5], ["Te", "1f", "2/3", "1/3", 0.5], ["O", "6l", 0.379, 0.01, 0.681]], "relaxed_in": "r²SCAN", "starting_structure": "a guess, made by putting other elements into another crystal's structure, with its cell estimated from like compounds, by learned potentials and a fit to DFT's volumes"}, "values": {"mean_charges_e": {"Ra": 1.75, "Pt": 1.63, "Te": 3.32, "O": -1.12}, "mean_basin_volumes_Å3": {"Ra": 30.4, "Pt": 12.9, "Te": 8.9, "O": 15.1}}, "ground_state": {"method": "r²SCAN", "program": "our DFT code", "energy_above_hull_meV_per_atom": 0, "magnetic_order": "none"}, "run_times": {"this_property": ["Our DFT code, r²SCAN single point with Bader charges (9 atoms, 294 k-points): 21 s on 4 vCPUs (AMD EPYC)."]}}